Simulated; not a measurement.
{"formula": "SrLuIO6", "space_group": "P-31c", "property": "effective masses", "method": {"name": "r²SCAN without spin–orbit coupling or phonons, as the bare bands' conductivity masses, averaged over each edge's carriers at 300 K", "program": "The DFT code and BoltzTraP2 26.3.1", "known_error": "We have no test on bands as narrow as its holes', whose masses depend strongly on the functional, and whose real carriers often hop as small polarons, while in our tests the electrons' masses of 12 semiconductors were 8% off HSE06's."}, "notes": ["A carrier's mass is the harmonic mean over directions.", "The distance to the next band is the least at one k-point, among the states within 0.1 eV of the edge.", "r²SCAN puts lutetium's filled 4f level too high, so it may form the valence top here or mix into it, where a real crystal's doesn't.", "The remaining notes are on the crystal's structure and ground state.", "The gap in r²SCAN is typically 20 to 30% too narrow, by our tests."], "values": {"electron_mass_mₑ": 0.68, "electron_masses_by_direction_mₑ": {"in the ab plane": 0.61, "along c": 0.91}, "electron_density_of_states_mass_mₑ": 0.66, "effective_density_of_conduction_states_at_300_K_per_cm3": 1.4e+19, "conduction_bottom_at": "Γ", "distance_to_the_next_conduction_band_eV": 0.37, "hole_mass_mₑ": 5.0, "hole_masses_by_direction_mₑ": {"in the ab plane": 4.1, "along c": 8.8}, "hole_density_of_states_mass_mₑ": 7.9, "effective_density_of_valence_states_at_300_K_per_cm3": 5.6e+20, "valence_top_at": "M", "distance_to_the_next_valence_band_eV": 0.0}, "structure": {"cell": {"a": 5.527, "c": 10.245}, "sites": [["Sr", "2b", 0, 0, 0], ["Lu", "2c", "1/3", "2/3", 0.25], ["I", "2d", "2/3", "1/3", 0.25], ["O", "12i", 0.0443, 0.3951, 0.6454]], "relaxed_in": "r²SCAN", "starting_structure": "a guess, made by putting other elements into another crystal's structure, and relaxing or resizing it with learned potentials"}, "ground_state": {"method": "r²SCAN", "program": "dft", "energy_above_hull_meV_per_atom": 0, "magnetic_order": "none"}, "run_times": {"this_property": ["r²SCAN single point with band energies (18 atoms, 48 k-points, bands at 35 k-points): 44 s on 4 vCPUs (Intel Xeon).", "r²SCAN single point with band energies, 4 runs (18 atoms, 48 k-points): from 9 s (bands at 172 k-points) to 23 s (bands at 80 k-points) on 16 vCPUs, summing to 57 s.", "BoltzTraP2, band interpolation and Boltzmann transport (18 atoms, 8 bands, 247 irreducible k-points): 7 s on 4 vCPUs (AMD EPYC).", "Together these used 19 vCPU-minutes."]}}